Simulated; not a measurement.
{"series": "Wet etching by HO₂⁻, keeping its O–O bond, with 3 further water molecules: Si–SiH₃, with H or SiH₃ on the centre", "what_changes": "the number of SiH₃ groups on the centre", "about": "These values are gathered from the members' own records, and the series may have further members that aren't given here. A pair of members is compared in the methods that have both. The methods disagree on it if two put it in opposite orders, each by more than any stated margin, and it's otherwise too close to tell if one is within that margin. Signs are counted likewise. A percentage is null where the mean size is within the margin. Agreement between methods doesn't show that they're right.", "quantities": [{"quantity": "the free-energy barrier at 25 °C, in kJ/mol, as the largest rise from the separate reactants, their complex or an intermediate", "methods_and_checks": ["Each cluster is a free molecule, whose name gives the bond that breaks after a dash, or as atoms 1 and 2 of its SMILES, and one step's rate isn't a film's etch rate. The functionals' values are def2-TZVPD single points by PySCF 2.15.1, in SMD water unless another continuum is named, on B3LYP-D4's structures, which a learned potential proposed, and with B3LYP-D4's vibrations. Any CCSD(T) is Psi4 1.11's DLPNO, with MP2's correction to the basis limit and ωB97M-V's solvation. The separate reactants are the cluster alone, and the etchant with its waters, each at 1 mol/L but for water, which is pure. Every method's barrier is along the path whose top is the lowest found by ωB97M-V, though it may start from a minimum beside that path, and every method's highest free energy is on that same path, which needn't be the lowest by the other methods. These calculations missed their check against measurements. ωB97M-V's barriers are 13 kJ/mol (17%) off on average for molecules in water, and order 49 of 53 clearly different pairs rightly, but its differences are about as far off as the measured ones are large. Against films' etch rates it's 27 kJ/mol (30%) off for Si, Ge and their compounds, and 44 (54%) too low for metals' oxides. It orders only 24 of 35 clear pairs of films rightly, and wrongly makes nitride faster than silica in dilute HF, and Ge slower than Si in H₂O₂."], "members": [{"member": "SiH₃–SiH₃", "note": "Associative.", "ωB97M-V": 72.4, "PBE0-D3(BJ)": 76.4, "r²SCAN-D4": 71.9, "LC-ωPBE-D3(BJ)": 90.6, "CCSD(T)": 82.4, "ωB97M-V in C-PCM": 61.2}, {"member": "SiH₂(SiH₃)–SiH₃", "note": "Associative. Its record lists a doubt.", "ωB97M-V": 75.6, "PBE0-D3(BJ)": 86.7, "r²SCAN-D4": 83.9, "LC-ωPBE-D3(BJ)": 99.6, "CCSD(T)": 86.9, "ωB97M-V in C-PCM": 66.9}, {"member": "SiH(SiH₃)₂–SiH₃", "note": "Associative.", "ωB97M-V": 96.9, "PBE0-D3(BJ)": 96.0, "r²SCAN-D4": 88.2, "LC-ωPBE-D3(BJ)": 116.9, "CCSD(T)": 105.3, "ωB97M-V in C-PCM": 91.7}], "agreement": {"margin": 4.0, "all methods": {"on_each_member's_sign": {"agree": 3, "disagree": 0}, "on_each_pair's_order": {"agree": 2, "disagree": 0, "too_close_to_tell": 1}}, "PBE0-D3(BJ) against ωB97M-V": {"on_each_member's_sign": {"agree": 3, "disagree": 0}, "on_each_pair's_order": {"agree": 2, "disagree": 0, "too_close_to_tell": 1}, "mean_difference": 4.73, "mean_absolute_difference_as_percent_of_the_mean_size": 6.5, "mean_absolute_difference_in_changes_between_members_as_percent_of_their_mean_size": 49.0}, "r²SCAN-D4 against ωB97M-V": {"on_each_member's_sign": {"agree": 3, "disagree": 0}, "on_each_pair's_order": {"agree": 2, "disagree": 0, "too_close_to_tell": 1}, "mean_difference": -0.3, "mean_absolute_difference_as_percent_of_the_mean_size": 7.1, "mean_absolute_difference_in_changes_between_members_as_percent_of_their_mean_size": 69.4}, "LC-ωPBE-D3(BJ) against ωB97M-V": {"on_each_member's_sign": {"agree": 3, "disagree": 0}, "on_each_pair's_order": {"agree": 2, "disagree": 0, "too_close_to_tell": 1}, "mean_difference": 20.7, "mean_absolute_difference_as_percent_of_the_mean_size": 25.4, "mean_absolute_difference_in_changes_between_members_as_percent_of_their_mean_size": 23.7}, "CCSD(T) against ωB97M-V": {"on_each_member's_sign": {"agree": 3, "disagree": 0}, "on_each_pair's_order": {"agree": 2, "disagree": 0, "too_close_to_tell": 1}, "mean_difference": 9.9, "mean_absolute_difference_as_percent_of_the_mean_size": 12.1, "mean_absolute_difference_in_changes_between_members_as_percent_of_their_mean_size": 11.8}, "ωB97M-V in C-PCM against ωB97M-V": {"on_each_member's_sign": {"agree": 3, "disagree": 0}, "on_each_pair's_order": {"agree": 2, "disagree": 0, "too_close_to_tell": 1}, "mean_difference": -8.37, "mean_absolute_difference_as_percent_of_the_mean_size": 10.2, "mean_absolute_difference_in_changes_between_members_as_percent_of_their_mean_size": 24.5}}}, {"quantity": "the path's highest free energy above the separate reactants at 25 °C, in kJ/mol", "methods_and_checks": ["Each cluster is a free molecule, whose name gives the bond that breaks after a dash, or as atoms 1 and 2 of its SMILES, and one step's rate isn't a film's etch rate. The functionals' values are def2-TZVPD single points by PySCF 2.15.1, in SMD water unless another continuum is named, on B3LYP-D4's structures, which a learned potential proposed, and with B3LYP-D4's vibrations. Any CCSD(T) is Psi4 1.11's DLPNO, with MP2's correction to the basis limit and ωB97M-V's solvation. The separate reactants are the cluster alone, and the etchant with its waters, each at 1 mol/L but for water, which is pure. Every method's barrier is along the path whose top is the lowest found by ωB97M-V, though it may start from a minimum beside that path, and every method's highest free energy is on that same path, which needn't be the lowest by the other methods. These calculations missed their check against measurements. ωB97M-V's barriers are 13 kJ/mol (17%) off on average for molecules in water, and order 49 of 53 clearly different pairs rightly, but its differences are about as far off as the measured ones are large. Against films' etch rates it's 27 kJ/mol (30%) off for Si, Ge and their compounds, and 44 (54%) too low for metals' oxides. It orders only 24 of 35 clear pairs of films rightly, and wrongly makes nitride faster than silica in dilute HF, and Ge slower than Si in H₂O₂."], "members": [{"member": "SiH₃–SiH₃", "ωB97M-V": 72.4, "PBE0-D3(BJ)": 76.4, "r²SCAN-D4": 71.9, "LC-ωPBE-D3(BJ)": 90.6, "CCSD(T)": 82.4, "ωB97M-V in C-PCM": 61.2}, {"member": "SiH₂(SiH₃)–SiH₃", "ωB97M-V": 75.6, "PBE0-D3(BJ)": 86.7, "r²SCAN-D4": 83.9, "LC-ωPBE-D3(BJ)": 99.6, "CCSD(T)": 86.9, "ωB97M-V in C-PCM": 66.9}, {"member": "SiH(SiH₃)₂–SiH₃", "ωB97M-V": 96.9, "PBE0-D3(BJ)": 96.0, "r²SCAN-D4": 88.2, "LC-ωPBE-D3(BJ)": 116.9, "CCSD(T)": 105.3, "ωB97M-V in C-PCM": 91.7}], "agreement": {"margin": 4.0, "all methods": {"on_each_member's_sign": {"agree": 3, "disagree": 0}, "on_each_pair's_order": {"agree": 2, "disagree": 0, "too_close_to_tell": 1}}, "PBE0-D3(BJ) against ωB97M-V": {"on_each_member's_sign": {"agree": 3, "disagree": 0}, "on_each_pair's_order": {"agree": 2, "disagree": 0, "too_close_to_tell": 1}, "mean_difference": 4.73, "mean_absolute_difference_as_percent_of_the_mean_size": 6.5, "mean_absolute_difference_in_changes_between_members_as_percent_of_their_mean_size": 49.0}, "r²SCAN-D4 against ωB97M-V": {"on_each_member's_sign": {"agree": 3, "disagree": 0}, "on_each_pair's_order": {"agree": 2, "disagree": 0, "too_close_to_tell": 1}, "mean_difference": -0.3, "mean_absolute_difference_as_percent_of_the_mean_size": 7.1, "mean_absolute_difference_in_changes_between_members_as_percent_of_their_mean_size": 69.4}, "LC-ωPBE-D3(BJ) against ωB97M-V": {"on_each_member's_sign": {"agree": 3, "disagree": 0}, "on_each_pair's_order": {"agree": 2, "disagree": 0, "too_close_to_tell": 1}, "mean_difference": 20.7, "mean_absolute_difference_as_percent_of_the_mean_size": 25.4, "mean_absolute_difference_in_changes_between_members_as_percent_of_their_mean_size": 23.7}, "CCSD(T) against ωB97M-V": {"on_each_member's_sign": {"agree": 3, "disagree": 0}, "on_each_pair's_order": {"agree": 2, "disagree": 0, "too_close_to_tell": 1}, "mean_difference": 9.9, "mean_absolute_difference_as_percent_of_the_mean_size": 12.1, "mean_absolute_difference_in_changes_between_members_as_percent_of_their_mean_size": 11.8}, "ωB97M-V in C-PCM against ωB97M-V": {"on_each_member's_sign": {"agree": 3, "disagree": 0}, "on_each_pair's_order": {"agree": 2, "disagree": 0, "too_close_to_tell": 1}, "mean_difference": -8.37, "mean_absolute_difference_as_percent_of_the_mean_size": 10.2, "mean_absolute_difference_in_changes_between_members_as_percent_of_their_mean_size": 24.5}}}]}